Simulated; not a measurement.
{"formula": "RaPoO3", "space_group": "P2_1/m", "property": "band gap", "method": {"name": "HSE06, without phonons or spin–orbit coupling, but for the values that name the coupling", "program": "dft", "known_error": "In our tests on 150 semiconductors to which it gave 1 to 4 eV, HSE06 missed the measured gap by 0.3 eV on average, and was up to about 1 eV too narrow in ionic ones."}, "notes": ["The change that spin–orbit coupling makes to the gap is from HSE06 made self-consistent with it.", "In our tests on 16 gaps under 4 eV, HSE06 with the coupling was 0.2 eV narrower than measured on average, and it can be 1 eV narrower in an ionic crystal.", "Coordinates of k are in the reciprocal axes of the conventional cell.", "The remaining notes are on the crystal's structure and ground state.", "Nearly all the compounds of Po and Ra from which the hull is built are copies of like elements' compounds, so a missing competing phase is likelier than usual."], "caution": "The crystal's structure or ground state is in some doubt; see the notes after the results.", "structure": {"cell": {"a": 4.459, "b": 6.333, "c": 7.354, "beta": 106.06}, "sites": [["Ra", "2e", 0.1701, 0.25, 0.3306], ["Po", "2e", 0.4253, 0.25, 0.8678], ["O", "2e", 0.8987, 0.25, 0.9006], ["O", "4f", 0.3301, 0.0158, 0.6816]], "relaxed_in": "r²SCAN+rVV10", "starting_structure": "a guess, made by putting other elements into another crystal's structure, with its cell estimated from like compounds, by learned potentials and a fit to DFT's volumes"}, "values": {"band_gap_eV": 2.88, "gap_type": "indirect, but nearly direct", "valence_top_at": "zone-boundary point k = (0.5, 0, 0)", "conduction_bottom_at": "zone-boundary point k = (0.5, 0, −0.5)", "least_direct_gap_eV": 2.91, "least_direct_gap_at": "zone-boundary point k = (0.5, 0, 0)", "band_gap_with_spin_orbit_eV": 2.74, "least_direct_gap_with_spin_orbit_eV": 2.76}, "ground_state": {"method": "r²SCAN+rVV10", "program": "dft", "energy_above_hull_meV_per_atom": 64, "band_gap_eV": 2.3, "band_gap_with_spin_orbit_eV": 2.16, "magnetic_order": "none"}, "notes_on_the_results": {"notes": ["The remaining notes are on the crystal's structure and ground state.", "The crystal's strongest bonds, judged by their lengths, formed layers before its relaxation, and now form a three-dimensional network.", "The crystal lies 64 meV per atom above another structure of this formula, one built by analogy with a form of BaPbO₃, in space group I4/mcm."]}, "run_times": {"this_property": ["HSE06 single point with band energies, 2 runs (10 atoms): 8 s (24 k-points, bands at 2 k-points) and 27 s (54 k-points, bands at 6 k-points) on 16 vCPUs.", "HSE06+SOC single point with band energies (10 atoms, 24 k-points, bands at 2 k-points): 4.8 min on 32 vCPUs (AMD EPYC).", "Together these used 2.7 vCPU-hours."]}}